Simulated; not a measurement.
{"series": "Adsorption of fluorinating gases on amorphous SiO₂ with 4.1 Si–CH₃ per nm²", "what_changes": "the gas", "about": "These values are gathered from the members' own records, and the series may have further members that aren't given here. A pair of members is compared in the methods that have both. The methods disagree on it if two put it in opposite orders, each by more than any stated margin, and it's otherwise too close to tell if one is within that margin. Signs are counted likewise. A percentage is null where the mean size is within the margin. Agreement between methods doesn't show that they're right.", "quantities": [{"quantity": "adsorption energy, in eV", "methods_and_checks": ["Plane-wave PAW DFT, with one adsorbate in a periodic slab's cell. A learned potential proposed the poses, r²SCAN+rVV10 relaxed the best, and the other functionals took its lowest structure, which they relaxed again on metals and left as it was elsewhere, so another form may be lower in them. Each value is for the lowest structure found in which the adsorbate stays whole, counted from the clean slab and the free adsorbate, and is negative for binding. A member that reacted in every start, or in effect in its lowest structure, is missing. Reactions weren't searched for and no barrier was calculated, so a member with no remark on a lower product may be only metastable too. Members can also differ in their cell, as each one's coverage shows, and unlike surfaces in their slab's thickness and in how fully they're ended."], "members": [{"member": "HF", "note": "0.7 per nm²; hydrogen-bonded, reaching below the outermost atoms; its class is unchecked against measurements", "r²SCAN+rVV10": -0.48, "rev-vdW-DF2": -0.4, "RPBE-D3": -0.34, "HSE06-D3": -0.39, "ωB97M-V": -0.42}, {"member": "F2", "note": "0.7 per nm²; no bond to the surface, reaching below the outermost atoms; the search also met a lower product of a reaction, at -6.45 eV in r²SCAN+rVV10; its class is unchecked against measurements", "r²SCAN+rVV10": -0.19, "rev-vdW-DF2": -0.15, "RPBE-D3": -0.12, "HSE06-D3": -0.1, "ωB97M-V": -0.14}, {"member": "NF3", "note": "0.7 per nm²; no bond to the surface, reaching below the outermost atoms; the search also met a lower product of a reaction, at -3.46 eV in r²SCAN+rVV10; its class is unchecked against measurements", "r²SCAN+rVV10": -0.34, "rev-vdW-DF2": -0.24, "RPBE-D3": -0.1, "HSE06-D3": -0.2, "ωB97M-V": -0.32}, {"member": "SF6", "note": "0.7 per nm²; no bond to the surface, reaching below the outermost atoms; its class is unchecked against measurements", "r²SCAN+rVV10": -0.39, "rev-vdW-DF2": -0.29, "RPBE-D3": -0.28, "HSE06-D3": -0.35, "ωB97M-V": -0.39}, {"member": "ClF3", "note": "0.7 per nm²; no bond to the surface, reaching below the outermost atoms; the search also met a lower product of a reaction, at -5.96 eV in r²SCAN+rVV10; its class is unchecked against measurements", "r²SCAN+rVV10": -0.52, "rev-vdW-DF2": -0.48, "RPBE-D3": -0.41, "HSE06-D3": -0.43, "ωB97M-V": -0.47}, {"member": "XeF2", "note": "0.7 per nm²; no bond to the surface, reaching below the outermost atoms; the search also met a lower product of a reaction, at -6.41 eV in r²SCAN+rVV10; its class is unchecked against measurements", "r²SCAN+rVV10": -0.49, "rev-vdW-DF2": -0.34, "RPBE-D3": -0.22, "HSE06-D3": -0.45, "ωB97M-V": -0.53}], "agreement": {"margin": 0.05, "all methods": {"on_each_member's_sign": {"agree": 6, "disagree": 0}, "on_each_pair's_order": {"agree": 8, "disagree": 3, "too_close_to_tell": 4}}, "rev-vdW-DF2 against r²SCAN+rVV10": {"on_each_member's_sign": {"agree": 6, "disagree": 0}, "on_each_pair's_order": {"agree": 10, "disagree": 0, "too_close_to_tell": 5}, "mean_difference": 0.085, "mean_absolute_difference_as_percent_of_the_mean_size": 21.2, "mean_absolute_difference_in_changes_between_members_as_percent_of_their_mean_size": 34.2}, "RPBE-D3 against r²SCAN+rVV10": {"on_each_member's_sign": {"agree": 6, "disagree": 0}, "on_each_pair's_order": {"agree": 9, "disagree": 1, "too_close_to_tell": 5}, "mean_difference": 0.157, "mean_absolute_difference_as_percent_of_the_mean_size": 39.0, "mean_absolute_difference_in_changes_between_members_as_percent_of_their_mean_size": 64.8}, "HSE06-D3 against r²SCAN+rVV10": {"on_each_member's_sign": {"agree": 6, "disagree": 0}, "on_each_pair's_order": {"agree": 10, "disagree": 0, "too_close_to_tell": 5}, "mean_difference": 0.0817, "mean_absolute_difference_as_percent_of_the_mean_size": 20.3, "mean_absolute_difference_in_changes_between_members_as_percent_of_their_mean_size": 29.7}, "ωB97M-V against r²SCAN+rVV10": {"on_each_member's_sign": {"agree": 6, "disagree": 0}, "on_each_pair's_order": {"agree": 10, "disagree": 0, "too_close_to_tell": 5}, "mean_difference": 0.0233, "mean_absolute_difference_as_percent_of_the_mean_size": 9.1, "mean_absolute_difference_in_changes_between_members_as_percent_of_their_mean_size": 31.1}}}]}